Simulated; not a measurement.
{"formula": "Ta3Mn8Ga", "space_group": "P3m1", "property": "altermagnetism and spin splitting", "method": {"name": "r²SCAN", "program": "dft", "known_error": "Its classing of a given order agreed with a second analysis for all 137 antiferromagnets in our tests, so it is as sure as the calculated order and structure."}, "notes": ["The values leave out spin–orbit coupling.", "The remaining notes are on the crystal's structure and ground state.", "A non-collinear magnetic order, of which none was calculated, may be lower.", "r²SCAN can give a metal moments that are too large, or that the real one lacks, and can choose the wrong order."], "caution": "The crystal's structure or ground state is in some doubt; see the notes after the results.", "values": {"is_altermagnet": false, "largest_spin_moment_within_a_sphere_μB": 2.69}, "structure": {"cell": {"a": 4.899, "c": 7.914}, "sites": [["Ta", "1a", 0, 0, 0], ["Ta", "1a", 0, 0, 0.3687], ["Ta", "1b", "1/3", "2/3", 0.5093], ["Mn", "1c", "2/3", "1/3", 0.426], ["Mn", "1c", "2/3", "1/3", 0.9299], ["Mn", "3d", 0.4945, 0.5055, 0.18], ["Mn", "3d", 0.8374, 0.1626, 0.6814], ["Ga", "1b", "1/3", "2/3", 0.8701]], "relaxed_in": "r²SCAN", "starting_structure": "a guess, made by putting other elements into another crystal's structure, and relaxing or resizing it with learned potentials"}, "ground_state": {"method": "r²SCAN", "program": "dft", "energy_above_hull_meV_per_atom": 60, "magnetic_order": "antiferromagnetic"}, "notes_on_the_results": {"notes": ["In the calculated order, spins are opposed in 2/3 of the Mn3–Mn3 pairs at 2.37 Å and in 2/3 of the Mn4–Mn4 pairs at 2.39 Å. An element's sites are numbered as they come in the structure. The real crystal's pattern can be another.", "It isn't an altermagnet, since a translation takes one spin's atoms to the other's, which makes the two spins' bands the same at every k-point. None of the orders that were searched is one.", "The remaining notes are on the crystal's structure and ground state.", "In its magnetic order, a distortion strains the crystal by up to 1.0% and shifts atoms by up to 0.07 Å, which is averaged out in the structure that is given."]}}